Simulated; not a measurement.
{"series": "Interstitial C at the 1/2⟨111⟩ 71° mixed dislocation in bcc elements", "what_changes": "the host", "about": "These values are gathered from the members' own records, and the series may have further members that aren't given here. A pair of members is compared in the methods that have both. The methods disagree on it if two put it in opposite orders, each by more than any stated margin, and it's otherwise too close to tell if one is within that margin. Signs are counted likewise. A percentage is null where the mean size is within the margin. Agreement between methods doesn't show that they're right.", "quantities": [{"quantity": "the binding energy at the best place found, in eV (positive for attraction)", "methods_and_checks": ["Plane-wave PAW DFT, on periodic arrays of dislocations 1 to 4 nm apart. PBEsol relaxed the structures, or RPBE those of Fe, Co and Ni, and the other methods are single points. This kind of calculation narrowly missed its check against measurements. r²SCAN gave 9 of 13 bindings within a factor of 1.5 (median error 18%), while H in Al, N in Fe, O in Ta and Ag in Al were 36 to 70% too weak. Differences between like cases had 13 of 16 signs right, but a median error of 53%, where 50% was allowed. That covers only the hosts Al, Fe, Ni, Cu, Ag, Ta and W."], "members": [{"member": "Nb", "PBEsol": 0.4, "r²SCAN": 0.35, "RPBE": 0.38}, {"member": "Mo", "PBEsol": 1.62, "r²SCAN": 1.5, "RPBE": 1.39}, {"member": "Ta", "PBEsol": 0.51, "r²SCAN": 0.47, "RPBE": 0.48}, {"member": "W", "PBEsol": 1.95, "r²SCAN": 1.9, "RPBE": 1.73}], "agreement": {"margin": 0.03, "all methods": {"on_each_member's_sign": {"agree": 4, "disagree": 0}, "on_each_pair's_order": {"agree": 6, "disagree": 0}}, "r²SCAN against PBEsol": {"on_each_member's_sign": {"agree": 4, "disagree": 0}, "on_each_pair's_order": {"agree": 6, "disagree": 0}, "mean_difference": -0.065, "mean_absolute_difference_as_percent_of_the_mean_size": 5.8, "mean_absolute_difference_in_changes_between_members_as_percent_of_their_mean_size": 4.2}, "RPBE against PBEsol": {"on_each_member's_sign": {"agree": 4, "disagree": 0}, "on_each_pair's_order": {"agree": 6, "disagree": 0}, "mean_difference": -0.125, "mean_absolute_difference_as_percent_of_the_mean_size": 11.2, "mean_absolute_difference_in_changes_between_members_as_percent_of_their_mean_size": 14.2}}}]}